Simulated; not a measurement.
{"formula": "Ta2Al5Ge5", "space_group": "Cmcm", "property": "plasma frequency and Fermi velocity", "method": {"name": "r²SCAN", "program": "The DFT code and BoltzTraP2 26.3.1", "known_error": "In our tests on 28 metals, its plasma frequencies missed the measured ones by 13% in the median and were mostly too high, most of all in the magnets Fe and FeSn, at 1.7 and 2.6 times the measured."}, "notes": ["BoltzTraP2 interpolated the bands from 1615 irreducible k-points. The sums over the Fermi surface are at 300 K, without spin–orbit coupling. The plasma frequency is Drude's, unscreened. All electrons are taken to have one mean free path λ, which isn't calculated. Correlations that make electrons heavier are left out."], "structure": {"cell": {"a": 5.569, "b": 13.194, "c": 11.547}, "sites": [["Ta", "8g", 0.2484, 0.1085, 0.25], ["Al", "4c", 0, 0.2907, 0.25], ["Al", "8f", 0, 0.0448, 0.6275], ["Al", "8f", 0, 0.3333, 0.5431], ["Ge", "4c", 0, 0.7821, 0.25], ["Ge", "8f", 0, 0.1571, 0.0508], ["Ge", "8f", 0, 0.462, 0.1321]], "relaxed_in": "r²SCAN", "starting_structure": "a guess, made by putting other elements into another crystal's structure, and relaxing or resizing it with learned potentials"}, "values": {"plasma_frequency_eV": 2.55, "rms_fermi_velocity_1e5_m_per_s": 4.89, "resistivity_times_mean_free_path_1e-16_ohm_m2": 41.2, "lowest_plasma_frequency_eV": 1.48, "highest_plasma_frequency_eV": 3.59, "resistivity_times_mean_free_path_along_best_axis_1e-16_ohm_m2": 23.8, "resistivity_times_mean_free_path_along_worst_axis_1e-16_ohm_m2": 91.0}, "ground_state": {"method": "r²SCAN", "program": "dft", "energy_above_hull_meV_per_atom": 99, "magnetic_order": "none"}, "notes_on_the_results": {"notes": ["The plasma frequency is 3.59 eV along c, 2.10 along b and 1.48 along a, with a root mean square of 2.55. On their own k-mesh, these sums have 0.18 states per eV and atom at the Fermi level.", "The resistivity times λ is 23.8 × 10⁻¹⁶ Ω m² along c, 50.2 along b and 91.0 along a, with a harmonic mean of 41.2."]}, "run_times": {"this_property": ["r²SCAN single point with band energies, 10 runs (24 atoms, 120 k-points): from 23 s (bands at 50 k-points) to 2.2 min (bands at 320 k-points) on 16 vCPUs, summing to 11 min.", "BoltzTraP2, band interpolation and Boltzmann transport, 5 runs (24 atoms, 8 bands): from 2 s (50 irreducible k-points) to 13 s (1,615 irreducible k-points) on 4 vCPUs (AMD EPYC), summing to 27 s.", "Together these used 2.9 vCPU-hours."]}}